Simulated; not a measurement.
{"reaction": "ZnCl2 + Al(C2H5)3 → Zn(C2H5)Cl + Al(C2H5)2Cl", "what": "Exchange of ligands in the gas: Cl on Zn changes places with C2H5 on the Al of Al(C2H5)3.", "about": "One reaction of two uncharged molecules in the gas. The first is a precursor for atomic layer or chemical vapour deposition, a fragment of one or the product of its earlier exchanges, and the other a co-reactant, etchant, by-product or radical that it may meet. Such reactions run where doses overlap, and are only analogues of those on a surface. The reaction was listed by rule, so the same pair may react faster in another way, and its molecules may never have been made. Each is taken as a monomer, though some, such as BH3 and many of Al's, dimerise. Formulas show which atoms are joined, and no multiple bonds.", "method": {"program": "PySCF 2.15.1, in Gaussian basis sets with density fitting. Elements beyond Kr have scalar-relativistic core potentials, and lighter ones no relativity.", "search": "The learned potential OrbMol-v2 searched each molecule's shapes, conformers and spins. It sought the path from random guesses with the bonds half made, and by drawing the free molecules together, and followed each saddle down on both sides. Isomers of one complex are taken to interconvert freely.", "structures": "The lowest few forms of each molecule and the lowest path's saddles were relaxed in ωB97X-D3(BJ), in def2-TZVP with def2-SVP on C and H. So were that path's intermediates, and the reactants' complex and the deepest one where the potential binds them by over 34 kJ/mol, in one whole spin. That functional also gave the harmonic vibrations (by finite differences), the dipoles, the Mayer bond orders and the Hirshfeld charges, whose free atoms are spherical, spin-restricted Hartree–Fock ones.", "energies": "Single points on those structures in def2-TZVPD, with no counterpoise correction. ωB97M-V is the main method, and each molecule has the spin that is lowest in it. Open shells are unrestricted, and so is a singlet saddle, pair's complex or molecule with a partly filled d shell, where ωB97X-D3(BJ) finds that lower. Those states were tested for stability only in that functional, from which the others start. The d⁰ molecules of Cr, Ru and Os were tested too, unless a doubt says otherwise, but are taken as open shells only where all four functionals prefer that by 8 kJ/mol or more, since exact exchange favours it. Other singlet molecules are restricted and untested. r²SCAN has no exact exchange, and usually puts barriers too low. Spin–orbit coupling is left out, but for the levels of free O, OH and halogen atoms, which are from separate first-order PBE0 runs in our DFT code.", "CCSD(T)": "On restricted Hartree–Fock orbitals with a frozen core, in def2-TZVPP, plus MP2's change on going to def2-QZVPP. It isn't extrapolated to a complete basis. Transition metals' outer s and p shells, and the d shells of Ga to Br and In to I, are correlated in these valence bases with no counterpoise correction, which overbinds their saddles and complexes (by up to 26 kJ/mol, or 39%, in a few tests in MP2).", "thermal_terms": "Ideal gases at 1 bar, of rigid rotors with unscaled harmonic vibrations, each in one conformer. The entropy of modes under about 100 cm⁻¹ is damped by Grimme's formula. All the methods share these terms.", "rates": "Transition-state theory from the free reactants over each saddle, with Eckart's tunnelling. That is in series with their meeting, as hard spheres 5 Å across, and with the products' parting, by detailed balance with such a meeting (or for a single product, with its falling apart at kT/h). They're forward rates, in the limit of high pressure, with any complex in a steady state. An error of 10 kJ/mol changes one eightfold at 300 °C. The shared entropies' error can be tenfold too, and isn't in the spread."}, "known_errors": ["Against measurements on small molecules, ωB97M-V missed three of our five marks. Its reaction enthalpies are off by 7 kJ/mol on average (8%) in 27 cases with no transition metal, which passed, and by 20 (24%) in 14 with one, which missed. Its 16 rates of abstraction are off threefold on average, which passed. Its 12 other rates are off twentyfold, and their changes between like cases by 106%, which missed. The worst are its only two of transition metals: Ti(NMe2)4 with NH3 is ten million times too slow, for no known reason, and Fe(CO)4 with H2, which changes spin, 20,000 times too fast. Its 20 activation energies are off by 7 kJ/mol (42%), which missed. In that order CCSD(T), which lacks that Ti case, is off by 6%, 16%, elevenfold, eightfold and 21%. Four more cases have no calculated rate. Nearly all the rates are of silanes and germanes, and none is of Mo, W, Ru, Rh or Ir, nor of an exchange between centres, a silylation, an addition to an oxo or a transfer of O.", "In 47 random cases with a rate, most of them small, a separate search from other random starts gave one over ten times higher in 1 (2%), by 300,000 times, and over ten times lower in 2.", "DFT refines only the potential's lowest saddle for a stage, unless that fails. "], "molecules": {"ZnCl2": {"spin": "singlet", "reacting_bonds": ["Zn–Cl 2.08 Å, order 1.10"], "charges_e": ["Zn +0.56"], "dipole_D": 0.03, "symmetry_number": 2}, "Al(C2H5)3": {"spin": "singlet", "reacting_bonds": ["Al–C 1.96 Å, order 1.03"], "charges_e": ["Al +0.57"], "dipole_D": 0.0, "symmetry_number": 3}, "Zn(C2H5)Cl": {"spin": "singlet", "reacting_bonds": ["Zn–C 1.94 Å, order 1.04"], "charges_e": ["Zn +0.50"], "dipole_D": 2.61, "symmetry_number": 1}, "Al(C2H5)2Cl": {"spin": "singlet", "reacting_bonds": ["Al–Cl 2.11 Å, order 1.14"], "charges_e": ["Al +0.56"], "dipole_D": 2.16, "symmetry_number": 2}}, "reaction_enthalpy_at_298_K_kJ_mol": {"ωB97M-V": -49.4, "PW6B95-D3(BJ)": -51.0, "PBE0-D3(BJ)": -50.0, "r²SCAN-D4": -54.2, "CCSD(T)": -53.6, "range": "4.8 kJ/mol, 9% of their mean size", "signs": "agree"}, "of_which_zero_point_kJ_mol": 3.1, "reaction_entropy_at_298_K_J_mol_K": 19.7, "ωB97M-V_reaction_free_energy_at_1_bar_kJ_mol": {"100 °C": -57.1, "200 °C": -59.5, "300 °C": -61.9, "400 °C": -64.4}, "paths": [{"whole_spin": "singlet", "tries": 100, "path": "The lowest found. A lower one may exist.", "stages": [{"no_barrier": "On the potential the free reactants can fall together into an intermediate with both the old and the new bonds with no barrier. ωB97X-D3(BJ) single points at 26 places on that approach, from +5 to -130 kJ/mol over those molecules in their lowest spins, show none over 4 kJ/mol, though one between two of them wouldn't show, and that functional and basis tend to bind more than ωB97M-V does."}, {"no_barrier": "On the potential the free products can fall together into an intermediate with both the old and the new bonds with no barrier. ωB97X-D3(BJ) single points at 24 places on that approach, from +3 to -86 kJ/mol over those molecules in their lowest spins, show none over 4 kJ/mol, though one between two of them wouldn't show, and that functional and basis tend to bind more than ωB97M-V does."}], "lowest_complexes_found": [{"what": "the products' complex", "enthalpy_over_the_free_reactants_at_298_K_kJ_mol": {"ωB97M-V": -160.3, "PW6B95-D3(BJ)": -166.1, "PBE0-D3(BJ)": -162.4, "r²SCAN-D4": -167.6, "range": "7.3 kJ/mol, 4% of their mean size", "signs": "agree"}, "entropy_at_298_K_J_mol_K": -156.3, "parting": ["Zn–Cl 2.35 Å, order 0.53", "Al–C 4.96 Å, order 0.00"], "forming": ["Zn–C 1.95 Å, order 1.06", "Al–Cl 2.28 Å, order 0.63"], "other_bonds_between_the_two": ["Cl–Al 2.30 Å, order 0.60"], "charge_on_the_first_reactants_atoms_e": 0.15}, {"what": "an intermediate with both the old and the new bonds", "enthalpy_over_the_free_reactants_at_298_K_kJ_mol": {"ωB97M-V": -105.1, "PW6B95-D3(BJ)": -111.4, "PBE0-D3(BJ)": -109.4, "r²SCAN-D4": -113.7, "range": "8.6 kJ/mol, 8% of their mean size", "signs": "agree"}, "entropy_at_298_K_J_mol_K": -167.9, "parting": ["Zn–Cl 2.33 Å, order 0.59", "Al–C 2.22 Å, order 0.43"], "forming": ["Zn–C 2.08 Å, order 0.67", "Al–Cl 2.29 Å, order 0.57"], "charge_on_the_first_reactants_atoms_e": -0.02}, {"what": "the reactants' complex", "enthalpy_over_the_free_reactants_at_298_K_kJ_mol": {"ωB97M-V": -64.3, "PW6B95-D3(BJ)": -67.9, "PBE0-D3(BJ)": -67.5, "r²SCAN-D4": -71.5, "range": "7.2 kJ/mol, 11% of their mean size", "signs": "agree"}, "entropy_at_298_K_J_mol_K": -169.3, "parting": ["Zn–Cl 2.19 Å, order 0.82", "Al–C 1.99 Å, order 0.96"], "forming": ["Zn–C 3.33 Å, order 0.00", "Al–Cl 2.43 Å, order 0.38"], "other_bonds_between_the_two": ["Zn–C 2.59 Å, order 0.18", "Zn–C 2.58 Å, order 0.18"], "charge_on_the_first_reactants_atoms_e": 0.09}]}], "rates": {"no_saddle": "The methods enter only by the reaction's free energy, so their agreement says nothing of the rate's error.", "°C": [100, 200, 300, 400], "log10_rate_constant_cm3_per_molecule_and_s": {"hard spheres": [-9.6, -9.5, -9.5, -9.4]}, "ωB97M-V_log10_chance_per_collision": [0.0, 0.0, 0.0, 0.0], "ωB97M-V_limited_at_300_°C_by": "the reactants' meeting, so this is only a ceiling, and the need to line up can make the real rate far lower"}, "run_times": ["search over shapes, conformers and spins, with the learned potential OrbMol-v2, 4 runs (3 to 22 atoms): 11 to 98 s each on 4 vCPUs (AMD EPYC, Intel Xeon).", "ωB97X-D3(BJ) relaxations and vibrations, and single points in four functionals, in PySCF, 2 runs (3 to 9 atoms): 63 to 205 s each on 4 vCPUs (AMD EPYC, Intel Xeon).", "ωB97X-D3(BJ) relaxations and vibrations, and single points in four functionals, in PySCF, 2 runs (16 to 22 atoms): 462 to 856 s each on 8 vCPUs (AMD EPYC).", "search for a reaction's path, with the learned potential OrbMol-v2 (25 atoms): 501 s on 16 vCPUs (Intel Xeon).", "ωB97X-D3(BJ) single points along a path, in PySCF, 2 runs (25 atoms): 447 to 692 s each on 16 vCPUs (AMD EPYC, Intel Xeon).", "ωB97X-D3(BJ) relaxation of a complex, its vibrations, and single points in four functionals, in PySCF, 3 runs (25 atoms): 1,704 to 2,510 s each on 16 vCPUs (AMD EPYC).", "CCSD(T) in a triple-zeta basis, and MP2 in that and a quadruple-zeta one, in PySCF (3 atoms): 117 s on 4 vCPUs (Intel Xeon).", "CCSD(T) in a triple-zeta basis, and MP2 in that and a quadruple-zeta one, in PySCF (22 atoms): 1,993 s on 32 vCPUs (AMD EPYC).", "CCSD(T) in a triple-zeta basis, and MP2 in that and a quadruple-zeta one, in PySCF (9 atoms): 350 s on 8 vCPUs (AMD EPYC).", "CCSD(T) in a triple-zeta basis, and MP2 in that and a quadruple-zeta one, in PySCF (16 atoms): 795 s on 16 vCPUs (AMD EPYC)."]}